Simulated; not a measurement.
{"property": "segregation of a dopant, solute or vacancy to a planar fault", "host": "SiC", "host_structure": "4H", "fault": "stacking fault (4,1) on (0 0 0 1)", "guest": "V on a site of Si, at a charge of +1", "series": ["Guests on sites of Si at the stacking fault (4,1) on (0 0 0 1) in 4H-SiC"], "definition": "A segregation energy is that of the cell with the guest at a site, less that with it at the reference, 9.8 Å from the fault's middle. A negative one means that the fault binds the guest. The fault's numbers are Zhdanov's, counted towards the Si face. The cell has a uniform background of opposite charge, and no free carriers. The record is for this charge alone, which needn't be the stable one. The fault is polar: in r²SCAN an electron's potential energy steps by −0.068 eV across it, as the height rises towards the cation face. So a positive guest lies 0.068 eV higher anywhere above the fault, until free carriers screen the step. Its energies are shifted to count from the crystal on the other side, with the repeated cell's own field taken out. Every method takes r²SCAN's step, so they agree more than they otherwise would. The perfect crystal has two unlike sites, and the reference is the lower, which is cubic. Far from the fault the hexagonal one lies 0.014 eV higher in r²SCAN, and that much of such a site's energy isn't the fault's doing.", "method": "r²SCAN in VASP 6.6.1, with plane waves and PAW, in a fixed periodic cell of 216 sites, in which the faults lie 23 Å apart and the guest 10.7 Å from its images. The learned potential PET-MAD, which knows no charge, relaxed 24 starts, with the guest or its neighbours pushed off each site. r²SCAN relaxed every atom, from each ideal site, shaken and without symmetry. It took the PAW files C, Si and V_sv, and our own optimiser moved the atoms. Any Bader charges are critic2's, on VASP's grid, and any moments are within the PAW spheres. The plane waves had a cutoff of 500 eV, with Gaussian smearing of 0.01 eV, and energies are taken to zero width. The k-mesh was 2×2×1, shifted off Γ. Each final structure was run with and without spin, unless it had closed shells and a gap of over 0.4 eV, and the lower state kept. HSE06 and PBEsol repeated the main sites as single points on r²SCAN's structures, at 500 and 500 eV. The structures were scaled by 1.001 for PBEsol, which brings the pure host to that functional's own volume. HSE06 began from r²SCAN's spin, at the one k-point (¼, ¼, ¼) and with a coarser grid for the orbitals, and its energies add r²SCAN's change from those to its own mesh and grid. There is no spin–orbit coupling, and no vibration or temperature. Neighbours are listed out to 2.30 Å, or to 1.22 times the nearest one's distance if that is more. The clean fault's and the perfect crystal's values are from smaller cells, with their own meshes and cutoffs. VASP's warning BRMIX is harmless where it comes from starting a charged cell with neutral atoms' densities.", "known_errors": "No segregation energy has been checked against a measurement. Wider or longer cells moved ten guests' energies by 0.003 eV (3%) on average, and at most by 0.019. A search with about three times the starts, and harder shakes, changed one of 32 cases drawn at random by over 0.01 eV: an interstitial H, by 0.08. None of those guests had a lone pair. Any checks and tests that are quoted were made in another program, our DFT code, on like cells. On 33 cases in semiconductors, the two programs' segregation energies differed on average by 0.005 eV (2%) in r²SCAN and 0.004 (2%) in HSE06, and at most by 0.04 of 1.5 eV.", "segregation_energy_on_the_site_nearest_the_fault's_middle_eV": {"r2SCAN": 0.085, "HSE06": 0.077, "PBEsol": 0.06}, "agreement": "The methods agree on the sign. They span 0.025, or 34% of their mean size.", "lowest_site_near_the_fault": {"height_ang": -4.72, "segregation_energy_eV": {"r2SCAN": 0.002, "HSE06": 0.0, "PBEsol": 0.001}}, "sites": [{"height_ang": 0.31, "segregation_energy_eV": {"r2SCAN": 0.085, "HSE06": 0.077, "PBEsol": 0.06}, "r2SCAN": {"without_the_guest": {"stacking": "cubic", "neighbours_ang": "3 C at 1.883, 1 C at 1.888"}, "neighbours_ang": "4 C at 1.920", "move_off_the_site_ang": 0.0, "bader_charge_e": 1.7, "gap_on_a_mesh_that_misses_the_band_edges_eV": 1.27}}, {"height_ang": -2.21, "segregation_energy_eV": {"r2SCAN": 0.036, "HSE06": 0.023, "PBEsol": 0.015}, "r2SCAN": {"without_the_guest": {"stacking": "cubic", "neighbours_ang": "3 C at 1.883, 1 C at 1.888"}, "neighbours_ang": "3 C at 1.919, 1 C at 1.924", "move_off_the_site_ang": 0.0, "bader_charge_e": 1.7, "gap_on_a_mesh_that_misses_the_band_edges_eV": 1.33}}, {"height_ang": 2.82, "segregation_energy_eV": {"r2SCAN": 0.114}, "r2SCAN": {"without_the_guest": {"stacking": "hexagonal", "neighbours_ang": "3 C at 1.885, 1 C at 1.893"}, "neighbours_ang": "1 C at 1.910, 3 C at 1.923", "move_off_the_site_ang": 0.01, "bader_charge_e": 1.7, "gap_on_a_mesh_that_misses_the_band_edges_eV": 1.25}}, {"height_ang": -4.72, "segregation_energy_eV": {"r2SCAN": 0.002, "HSE06": 0.0, "PBEsol": 0.001}, "r2SCAN": {"without_the_guest": {"stacking": "cubic", "neighbours_ang": "3 C at 1.882, 1 C at 1.888"}, "neighbours_ang": "3 C at 1.922, 1 C at 1.932", "move_off_the_site_ang": 0.04, "bader_charge_e": 1.7, "gap_on_a_mesh_that_misses_the_band_edges_eV": 1.34}}, {"height_ang": -9.76, "role": "the reference", "stands_at_eV": 0.0, "r2SCAN": {"without_the_guest": {"stacking": "cubic", "neighbours_ang": "3 C at 1.882, 1 C at 1.887"}, "neighbours_ang": "3 C at 1.922, 1 C at 1.932", "move_off_the_site_ang": 0.04, "bader_charge_e": 1.7, "gap_on_a_mesh_that_misses_the_band_edges_eV": 1.39}}, {"height_ang": 10.38, "segregation_energy_eV": {"r2SCAN": 0.082}, "r2SCAN": {"without_the_guest": {"stacking": "hexagonal", "neighbours_ang": "3 C at 1.885, 1 C at 1.893"}, "neighbours_ang": "1 C at 1.911, 3 C at 1.923", "move_off_the_site_ang": 0.0, "bader_charge_e": 1.7, "gap_on_a_mesh_that_misses_the_band_edges_eV": 1.4}}], "clean_fault_r2SCAN": {"energy_mJ_per_m2": 15.2, "expansion_along_the_normal_ang": -0.001, "volume_for_each_site_ang3": 10.31}, "perfect_crystal_r2SCAN": {"space_group": "P6_3mc (186)", "unstrained_cell_to_which_the_indices_refer": {"a_ang": 3.076, "b_ang": 3.076, "c_ang": 10.071, "alpha": 90.0, "beta": 90.0, "gamma": 120.0}, "bulk_modulus_at_fixed_shape_and_sites_GPa": 228, "unstrained_gap_on_its_own_denser_mesh_eV": 2.61}, "structures_r2SCAN": {"about": "The atoms are those nearest the guest, in Å from it, with z along the fault's normal.", "cell_ang": [[9.228, -5.328, 0.0], [0.0, 10.655, 0.0], [0.0, 0.0, 22.658]], "at_a_height_of_0.31_ang": ["V 0.000 0.000 0.000", "C -1.567 -0.905 -0.639", "C 0.000 1.809 -0.639", "C 1.567 -0.905 -0.639", "C 0.000 0.000 1.923", "Si 1.562 2.674 0.011", "Si 3.097 0.016 0.011", "Si -1.535 -2.690 0.011", "Si 1.535 -2.690 0.011", "Si -3.097 0.016 0.011", "Si -1.562 2.674 0.011", "Si -1.536 -0.887 -2.549", "Si 0.000 1.774 -2.549", "Si 1.536 -0.887 -2.549", "Si 1.561 0.901 2.530", "Si 0.000 -1.803 2.530", "Si -1.561 0.901 2.531"], "at_the_reference": ["V 0.000 0.000 0.000", "C -1.582 0.913 -0.599", "C -0.001 -1.826 -0.600", "C 1.581 0.913 -0.600", "C 0.000 0.000 1.932", "Si -1.548 0.893 -2.506", "Si -0.001 -1.786 -2.506", "Si 1.547 0.893 -2.506", "Si 1.537 2.692 0.051", "Si 3.100 -0.014 0.051", "Si -1.563 -2.678 0.051", "Si 1.562 -2.678 0.051", "Si -3.101 -0.014 0.052", "Si -1.539 2.692 0.051", "C 0.000 0.000 -3.104", "Si -1.559 -0.900 2.563", "Si 0.000 1.801 2.563", "Si 1.559 -0.900 2.563"]}, "run_times": ["r²SCAN relaxation of the perfect crystal, in VASP (8 atoms): 614 s on 16 vCPUs (AMD EPYC).", "r²SCAN relaxation of a fault, with single points of it and of the perfect crystal, in VASP, 2 runs (18 to 42 atoms): 239 to 619 s each on 32 vCPUs (AMD EPYC, Intel Xeon).", "a search of a guest's sites and forms on the learned potential PET-MAD (216 atoms): 112 s on 16 vCPUs (AMD EPYC).", "r²SCAN runs of the wide cell without a guest, in VASP, 2 runs (216 atoms): 442 to 3,154 s each on 32 vCPUs (AMD EPYC).", "r²SCAN relaxation and single point of a guest at one site, in VASP, 6 runs (216 atoms): 1,625 to 4,647 s each on 32 vCPUs (AMD EPYC, Intel Xeon).", "HSE06 single points on r²SCAN's structures, in VASP, 4 runs (216 atoms): 1,390 to 1,541 s each on 32 vCPUs (AMD EPYC, Intel Xeon).", "PBEsol search for the perfect crystal's volume, in VASP (8 atoms): 41 s on 16 vCPUs (AMD EPYC).", "PBEsol single points on r²SCAN's structures, in VASP, 4 runs (216 atoms): 288 to 408 s each on 32 vCPUs (AMD EPYC)."]}